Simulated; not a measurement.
{"material": "amorphous Si₅₉Y₃₄Al₇ oxide", "family": "silicate, aluminate and oxynitride glasses", "design": {"Al": 7, "Mg": 0, "Sr": 0, "La": 0, "Y": 34, "Sc": 0, "Ta": 0, "Ti": 0, "nitrogen": 0}, "nominal_atomic_percent": {"Si": 21.11, "Y": 12.16, "Al": 2.5, "O": 64.22}, "method": "One small cell of this glass, which a learned potential quenched from the melt. r²SCAN in the DFT code relaxed the atoms without spin, in a cell whose volume the potential had set, and HSE06 was run on the result. A gap lies between a cell's highest filled and lowest empty levels at Γ, so tail and defect states count. The formation energy is from the elements' crystals and O₂ and N₂ molecules, with no correction. The quench is many orders of magnitude faster than any real melt's, and the glass has no hydrogen or pores, so a deposited film may be denser or lighter. This composition may crystallise or unmix when it is really melted.", "check_against_measurements": "None of these values has been checked against measurements.", "atoms_in_the_cell": {"Al": 2, "O": 52, "Si": 17, "Y": 10}, "shows_crystalline_order": false, "formation_energy_ev_per_atom": -3.22, "r2scan_gap_ev": 4.844, "hse06_gap_ev": 5.897, "relaxation": {"converged": true, "steps": 6, "energy_change_ev": -0.111, "largest_force_left_ev_per_angstrom": 0.053}, "structure_from_the_learned_potential": {"cubic_cell_side_angstrom": 10.402, "positions_angstrom": {"Al": [[7.113, 8.238, 10.348], [4.812, 4.353, 7.424]], "O": [[7.074, 4.726, 0.639], [3.815, 7.114, 0.557], [2.983, 4.702, 1.664], [3.337, 9.876, 0.394], [3.189, 8.318, 8.705], [6.466, 7.961, 6.815], [8.492, 3.721, 8.582], [1.922, 10.275, 7.463], [7.263, 5.471, 6.994], [4.53, 2.844, 0.902], [5.511, 10.331, 4.784], [10.348, 0.246, 0.955], [1.082, 7.767, 7.258], [5.555, 0.014, 2.095], [2.015, 2.137, 1.35], [5.809, 3.527, 8.831], [7.134, 1.287, 8.413], [9.69, 0.661, 8.894], [5.732, 3.251, 6.217], [9.11, 8.814, 7.656], [0.749, 8.992, 9.505], [1.494, 4.825, 7.034], [9.103, 8.244, 3.397], [0.74, 4.309, 9.562], [5.528, 8.945, 9.924], [7.854, 0.135, 6.526], [3.832, 4.845, 5.84], [9.568, 6.049, 8.052], [7.256, 2.225, 0.253], [1.675, 5.92, 4.485], [1.838, 0.88, 3.943], [7.378, 5.925, 3.831], [1.761, 2.356, 8.245], [1.135, 8.181, 2.203], [3.269, 1.688, 6.044], [6.165, 8.253, 3.657], [8.052, 9.657, 9.699], [9.3, 4.277, 5.913], [5.152, 5.961, 8.223], [9.254, 3.515, 1.156], [9.342, 8.216, 0.626], [5.042, 5.95, 2.884], [6.916, 7.287, 1.401], [3.414, 4.275, 8.701], [7.064, 3.191, 2.89], [3.693, 2.758, 3.46], [9.36, 7.174, 5.745], [9.929, 6.142, 2.01], [3.656, 8.898, 3.189], [1.687, 3.399, 4.921], [4.202, 1.025, 8.302], [7.358, 6.919, 9.209]], "Si": [[8.381, 10.362, 8.093], [1.846, 4.043, 8.409], [2.583, 2.11, 4.577], [8.708, 4.808, 7.272], [7.195, 2.78, 9.075], [1.752, 8.862, 8.246], [6.429, 6.837, 2.855], [3.953, 8.503, 10.138], [9.792, 9.683, 10.159], [2.213, 4.827, 5.564], [2.777, 1.232, 7.577], [5.135, 9.577, 3.393], [9.951, 7.799, 2.122], [3.225, 3.113, 1.84], [7.633, 3.395, 1.419], [6.518, 6.719, 7.803], [9.902, 7.474, 7.217]], "Y": [[0.241, 2.256, 10.375], [9.609, 5.655, 4.226], [5.747, 4.223, 4.267], [7.757, 8.72, 5.255], [4.815, 5.04, 0.041], [9.162, 5.542, 10.384], [5.725, 1.117, 6.538], [5.184, 0.842, 0.152], [1.962, 10.229, 2.105], [2.874, 6.754, 2.645]]}}, "structure_relaxed_by_dft": {"cubic_cell_side_angstrom": 10.402, "positions_angstrom": {"Al": [[7.099, 8.243, 10.352], [4.811, 4.366, 7.397]], "O": [[7.065, 4.745, 0.656], [3.838, 7.123, 0.574], [2.958, 4.693, 1.691], [3.343, 9.882, 0.413], [3.192, 8.317, 8.722], [6.476, 7.972, 6.834], [8.482, 3.71, 8.551], [1.924, 10.269, 7.476], [7.236, 5.473, 6.996], [4.533, 2.859, 0.919], [5.508, 10.362, 4.758], [10.34, 0.244, 0.954], [1.085, 7.752, 7.277], [5.575, 0.013, 2.087], [2.032, 2.117, 1.379], [5.813, 3.549, 8.814], [7.131, 1.29, 8.405], [9.705, 0.643, 8.894], [5.721, 3.235, 6.203], [9.122, 8.811, 7.682], [0.751, 8.985, 9.519], [1.495, 4.831, 7.034], [9.135, 8.19, 3.395], [0.785, 4.31, 9.581], [5.52, 8.945, 9.913], [7.859, 0.128, 6.533], [3.832, 4.862, 5.821], [9.553, 6.041, 8.056], [7.245, 2.246, 0.228], [1.647, 5.93, 4.498], [1.832, 0.875, 3.98], [7.386, 5.911, 3.813], [1.759, 2.35, 8.245], [1.141, 8.161, 2.18], [3.278, 1.691, 6.051], [6.175, 8.252, 3.667], [8.05, 9.661, 9.695], [9.276, 4.296, 5.894], [5.121, 5.992, 8.21], [9.244, 3.525, 1.124], [9.332, 8.218, 0.62], [5.054, 5.954, 2.887], [6.909, 7.308, 1.406], [3.423, 4.251, 8.675], [7.069, 3.14, 2.853], [3.699, 2.735, 3.466], [9.347, 7.177, 5.766], [9.921, 6.131, 1.977], [3.668, 8.902, 3.175], [1.694, 3.415, 4.919], [4.201, 1.038, 8.311], [7.355, 6.92, 9.215]], "Si": [[8.395, 10.373, 8.091], [1.849, 4.038, 8.399], [2.579, 2.109, 4.589], [8.688, 4.813, 7.257], [7.185, 2.785, 9.053], [1.755, 8.858, 8.257], [6.436, 6.84, 2.858], [3.949, 8.512, 10.151], [9.793, 9.684, 10.153], [2.218, 4.841, 5.563], [2.778, 1.229, 7.572], [5.146, 9.57, 3.389], [9.964, 7.775, 2.1], [3.231, 3.112, 1.861], [7.623, 3.397, 1.392], [6.508, 6.721, 7.809], [9.9, 7.473, 7.235]], "Y": [[0.273, 2.259, 10.4], [9.624, 5.697, 4.225], [5.772, 4.189, 4.229], [7.757, 8.716, 5.254], [4.78, 5.035, 0.034], [9.117, 5.562, 10.393], [5.709, 1.102, 6.548], [5.193, 0.834, 0.163], [1.951, 10.221, 2.138], [2.9, 6.767, 2.665]]}}, "run_times": ["a learned potential's quench at 7 K/ps in LAMMPS, 4 melts to a run, 4 runs (397 to 402 atoms): 3,444 to 3,635 s each on 4 vCPUs (AMD EPYC).", "a learned potential's quench of 6 small cells in LAMMPS (81 atoms): 241 s on 4 vCPUs (AMD EPYC).", "r²SCAN relaxation, 6 runs (81 atoms): 20 to 49 s each on 16 vCPUs (AMD EPYC, Intel Xeon).", "r²SCAN single point, 6 runs (81 atoms): 6 to 11 s each on 16 vCPUs (AMD EPYC, Intel Xeon).", "HSE06 single point, 6 runs (81 atoms): 11 to 45 s each on 16 vCPUs (AMD EPYC, Intel Xeon)."]}